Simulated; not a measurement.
{"formula": "KSr2AtO6", "space_group": "R-3", "property": "Bader charges", "method": {"name": "r²SCAN, with Bader's analysis of the density", "program": "our DFT code", "known_error": "In our tests on over 100 crystals, our DFT code's and VASP's mean charges of an element differed by 0.01 e in the median, and by about 0.3 e at most, in perchlorates, where our DFT code's match a calculation with all the electrons."}, "notes": ["A Bader charge is not an oxidation state: in a salt it's usually smaller, and in an alloy it also counts how the atoms share the space.", "Our own script averages the atoms' charges, and gives any maximum of the density on a bond between two like atoms of a non-metal or metalloid to those atoms.", "The values leave out spin–orbit coupling.", "The remaining notes are on the crystal's structure and ground state.", "Nearly all the compounds of At from which the hull is built are copies of like elements' compounds, so a missing competing phase is likelier than usual.", "Spin–orbit coupling, left out unless a result names it, is strong in At. In our r²SCAN tests it raised four astatides' formation energies by 0.2 eV per At atom, lowered KAtF₄'s by as much, and narrowed the astatides' gaps by up to 0.9 eV.", "The gap in r²SCAN is typically 20 to 30% too narrow, by our tests."], "structure": {"cell": {"a": 6.274, "c": 14.592}, "sites": [["K", "3a", 0, 0, 0], ["Sr", "6c", 0, 0, 0.2679], ["At", "3b", 0, 0, 0.5], ["O", "18f", 0.0226, 0.2668, 0.5807]], "relaxed_in": "r²SCAN", "starting_structure": "a guess, made by putting other elements into another crystal's structure, with its cell estimated from like compounds, by learned potentials and a fit to DFT's volumes"}, "values": {"mean_charges_e": {"K": 0.84, "Sr": 1.65, "At": 3.31, "O": -1.24}, "mean_basin_volumes_Å3": {"K": 17.8, "Sr": 18.6, "At": 11.1, "O": 16.6}}, "ground_state": {"method": "r²SCAN", "program": "our DFT code", "energy_above_hull_meV_per_atom": 0, "magnetic_order": "none"}, "run_times": {"this_property": ["Our DFT code, r²SCAN single point with Bader charges (10 atoms, 6×6×6 k-mesh): 24 s on 4 vCPUs (Intel Xeon)."]}}